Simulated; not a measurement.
{"series": "Adsorption of the C2 hydrocarbons on amorphous HfO₂ with 6.7 OH per nm²", "what_changes": "the order of the C–C bond", "about": "These values are gathered from the members' own records, and the series may have further members that aren't given here. A pair of members is compared in the methods that have both. The methods disagree on it if two put it in opposite orders, each by more than any stated margin, and it's otherwise too close to tell if one is within that margin. Signs are counted likewise. A percentage is null where the mean size is within the margin. Agreement between methods doesn't show that they're right.", "quantities": [{"quantity": "adsorption energy, in eV", "methods_and_checks": ["Plane-wave PAW DFT, with one adsorbate in a periodic slab's cell. A learned potential proposed the poses, r²SCAN+rVV10 relaxed the best, and the other functionals took its lowest structure, which they relaxed again on metals and left as it was elsewhere, so another form may be lower in them. Each value is for the lowest structure found in which the adsorbate stays whole, counted from the clean slab and the free adsorbate, and is negative for binding. A member that reacted in every start, or in effect in its lowest structure, is missing. Reactions weren't searched for and no barrier was calculated, so a member with no remark on a lower product may be only metastable too. Members can also differ in their cell, as each one's coverage shows, and unlike surfaces in their slab's thickness and in how fully they're ended."], "members": [{"member": "C2H6", "note": "0.8 per nm²; no bond to the surface, reaching below the outermost atoms; its class is unchecked against measurements", "r²SCAN+rVV10": -0.46, "rev-vdW-DF2": -0.38, "RPBE-D3": -0.53, "HSE06-D3": -0.52, "ωB97M-V": -0.5}, {"member": "C2H4", "note": "0.8 per nm²; C partly bonded to the surface's Hf at 3.15 Å, reaching below the outermost atoms; its class is unchecked against measurements", "r²SCAN+rVV10": -0.5, "rev-vdW-DF2": -0.4, "RPBE-D3": -0.48, "HSE06-D3": -0.56, "ωB97M-V": -0.55}, {"member": "C2H2", "note": "0.8 per nm²; C partly bonded to the surface's Hf at 3.09 Å, reaching below the outermost atoms; its class is unchecked against measurements", "r²SCAN+rVV10": -0.58, "rev-vdW-DF2": -0.47, "RPBE-D3": -0.5, "HSE06-D3": -0.62, "ωB97M-V": -0.62}], "agreement": {"margin": 0.05, "all methods": {"on_each_member's_sign": {"agree": 3, "disagree": 0}, "on_each_pair's_order": {"agree": 0, "disagree": 0, "too_close_to_tell": 3}}, "rev-vdW-DF2 against r²SCAN+rVV10": {"on_each_member's_sign": {"agree": 3, "disagree": 0}, "on_each_pair's_order": {"agree": 2, "disagree": 0, "too_close_to_tell": 1}, "mean_difference": 0.0967, "mean_absolute_difference_as_percent_of_the_mean_size": 18.8, "mean_absolute_difference_in_changes_between_members_as_percent_of_their_mean_size": 25.0}, "RPBE-D3 against r²SCAN+rVV10": {"on_each_member's_sign": {"agree": 3, "disagree": 0}, "on_each_pair's_order": {"agree": 0, "disagree": 0, "too_close_to_tell": 3}, "mean_difference": 0.01, "mean_absolute_difference_as_percent_of_the_mean_size": 11.0, "mean_absolute_difference_in_changes_between_members_as_percent_of_their_mean_size": 125.0}, "HSE06-D3 against r²SCAN+rVV10": {"on_each_member's_sign": {"agree": 3, "disagree": 0}, "on_each_pair's_order": {"agree": 2, "disagree": 0, "too_close_to_tell": 1}, "mean_difference": -0.0533, "mean_absolute_difference_as_percent_of_the_mean_size": 10.4, "mean_absolute_difference_in_changes_between_members_as_percent_of_their_mean_size": 16.7}, "ωB97M-V against r²SCAN+rVV10": {"on_each_member's_sign": {"agree": 3, "disagree": 0}, "on_each_pair's_order": {"agree": 2, "disagree": 0, "too_close_to_tell": 1}, "mean_difference": -0.0433, "mean_absolute_difference_as_percent_of_the_mean_size": 8.4, "mean_absolute_difference_in_changes_between_members_as_percent_of_their_mean_size": 8.3}}}]}